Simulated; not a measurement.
{"formula": "Ca11GaP9", "space_group": "Iba2", "property": "effective masses", "method": {"name": "r²SCAN without spin–orbit coupling or phonons, as the bare bands' conductivity masses, averaged over each edge's carriers at 300 K", "program": "The DFT code and BoltzTraP2 26.3.1", "known_error": "In our tests against HSE06 with spin–orbit coupling, r²SCAN's mean masses were 8% off for the electrons of 12 semiconductors and 13% off for the holes of nine, which were mostly too light."}, "notes": ["A carrier's mass is the harmonic mean over directions.", "The distance to the next band is the least at one k-point, among the states within 0.1 eV of the edge.", "Coordinates of k are in the reciprocal axes of the conventional cell.", "The remaining notes are on the crystal's structure and ground state.", "The gap in r²SCAN is typically 20 to 30% too narrow, by our tests."], "values": {"electron_mass_mₑ": 1.9, "electron_masses_by_direction_mₑ": {"along b": 1.0, "along c": 1.9, "along a": 19}, "electron_density_of_states_mass_mₑ": 4.6, "effective_density_of_conduction_states_at_300_K_per_cm3": 2.5e+20, "conduction_bottom_at": "zone-boundary point k = (0.5, 0.5, 0)", "distance_to_the_next_conduction_band_eV": 0.0, "hole_mass_mₑ": 0.52, "hole_masses_by_direction_mₑ": {"along a": 0.33, "along c": 0.54, "along b": 1.2}, "hole_density_of_states_mass_mₑ": 0.54, "effective_density_of_valence_states_at_300_K_per_cm3": 1e+19, "valence_top_at": "Γ", "distance_to_the_next_valence_band_eV": 0.07}, "structure": {"cell": {"a": 10.844, "b": 11.601, "c": 15.226}, "sites": [["Ca", "4a", 0, 0, 0], ["Ca", "8c", 0.0788, 0.2774, 0.0267], ["Ca", "8c", 0.0936, 0.2746, 0.3404], ["Ca", "8c", 0.1535, 0.1765, 0.6817], ["Ca", "8c", 0.1819, 0.4469, 0.5559], ["Ca", "8c", 0.185, 0.4461, 0.8138], ["Ga", "4a", 0, 0, 0.2846], ["P", "4b", 0, 0.5, 0.4331], ["P", "8c", 0.0301, 0.4073, 0.1862], ["P", "8c", 0.1288, 0.1131, 0.183], ["P", "8c", 0.1374, 0.1325, 0.8666], ["P", "8c", 0.1721, 0.1796, 0.5024]], "relaxed_in": "r²SCAN", "starting_structure": "a guess, made by putting other elements into another crystal's structure, and relaxing or resizing it with learned potentials"}, "ground_state": {"method": "r²SCAN", "program": "dft", "energy_above_hull_meV_per_atom": 0, "magnetic_order": "none"}, "run_times": {"this_property": ["r²SCAN single point with band energies, 7 runs (42 atoms, 16 k-points): from 18 s (bands at 1 k-point) to 6.2 min (bands at 320 k-points) on 16 vCPUs, summing to 22 min.", "BoltzTraP2, band interpolation and Boltzmann transport (42 atoms, 11 bands, 532 irreducible k-points): 8 s on 4 vCPUs (Intel Xeon).", "Together these used 5.9 vCPU-hours."]}}